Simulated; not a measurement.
{"material": "Pmn2₁ Cu₂ZnSiS₄(110) on Pnma SnSe(100)", "family": "junctions of semiconductors and insulators", "design": {"substrate": "SnSe", "film": "Cu2ZnSiS4", "fit": 1}, "method": "One abrupt interface between two stoichiometric slabs in vacuum, at 0 K, with the film strained to the substrate. Indices are on the axes of each space group's standard setting. Each crystal was relaxed beforehand in r²SCAN+rVV10 in VASP. The learned potential PET-MAD ranked its faces and endings, and with D3 chose the arrangement, and but for magnetic metals and some other magnets set the film's thinning and inner displacements and each slab's far face, which DFT holds as they are. r²SCAN+rVV10 in our DFT code (PAW, 480 eV, dipole correction) relaxed up to 6 Å on each side of the interface, and the same atoms of each slab alone, for up to three pairs of endings. The values are those of the pair with the highest work of separation less the cost of its two cuts, which is the potential's less what the bare slabs gain in DFT. Band edges are those of the unstrained bulk crystals in HSE06, plus any spin–orbit shift from r²SCAN in VASP, lined up by the atoms' potentials in each slab's middle, and followed to the interface along any field there.", "check_against_measurements": {"summary": "The valence offsets were compared with published measurements on 103 pairs, whatever face was measured, and the conduction offsets on 40, many of them derived from measured gaps. They were 0.91 and 0.93 eV off (root mean square). Half of the valence offsets were within 0.38 eV, but 19 missed by over 1 eV, and the worst by 3.9 eV. Sorted afterwards, those with a face that is said to be made neutral by a partly filled plane, or with a warning of a field, did no better than predicting no change, and those with a gap of over 6 eV were about 1.2 eV off. The work and the dipole are unchecked. About a fifth of the library was added after this comparison: most of its magnets, ordered alloys and semimetals, every crystal of over 24 atoms, and those with Pr, Nd or a noble gas.", "properties": {"valence offset": {"bar": "missed, with a mean error in a change of 0.92 eV, against a bar of 0.35 and 1.76 for predicting no change", "least_change_taken_as_resolved": "0.95 eV"}, "conduction offset": {"bar": "missed, with a mean error in a change of 0.70 eV, against a bar of 0.35 and 1.42 for predicting no change", "least_change_taken_as_resolved": "0.95 eV"}}}, "warnings": ["Nothing tests how far the two crystals would react in time, or whether this interface could be grown. Other faces, endings or oxygen contents can give very different values."], "substrate": {"formula": "SnSe", "space_group": "Pnma", "lattice_lengths_A": [11.486, 4.112, 4.608], "face": "(100)", "cells_in_the_ending": 1, "outer_planes_before_relaxing": "Sn, Se at 0.3 Å, Se at 2.7 Å", "on_the_relaxed_bare_face": "each element's outermost atom lies at a depth of 0.0 Å for Sn and 0.3 Å for Se", "hse06_gap_eV": 0.98, "r2scan_rvv10_gap_without_spin_orbit_coupling_eV": 0.84, "spin_orbit_coupling_included": true, "bare_ionisation_energy_eV": 4.72, "bare_electron_affinity_eV": 3.74}, "film": {"formula": "Cu2ZnSiS4", "space_group": "Pmn2_1", "lattice_lengths_A": [7.283, 6.384, 6.099], "face": "(110)", "cells_in_the_ending": 1, "outer_planes_before_relaxing": "ZnS, CuS at 0.4 Å, CuS at 1.1 Å, SiS at 1.6 Å", "on_the_relaxed_bare_face": "each element's outermost atom lies at a depth of 0.0 Å for S, 0.7 Å for Zn, 0.9 Å for Cu and 1.6 Å for Si", "note": "The lattice lengths are the unstrained crystal's, and the bare levels the strained film's.", "hse06_gap_eV": 2.7, "r2scan_rvv10_gap_without_spin_orbit_coupling_eV": 1.81, "spin_orbit_coupling_included": true, "bare_ionisation_energy_eV": 5.62, "bare_electron_affinity_eV": 2.92}, "fit": "2 cells of Cu₂ZnSiS₄(110) on 6 of SnSe(100), with [1-10] along [001], in 113.7 Å² and 224 atoms; the film is strained by +1.1% and −4.8% in the plane and +2.1% along its normal", "values": {"valence_offset_eV": -0.32, "conduction_offset_eV": 1.4, "work_of_separation_J_per_m2": 0.34, "shortest_distance_across_A": 2.64, "interface_dipole_eV": 0.57, "alignment": "straddling (type I), with the lower conduction edge in SnSe and the higher valence edge in SnSe"}, "standard_errors": {}, "definitions": {"valence_offset_eV": "The film's valence edge less the substrate's.", "conduction_offset_eV": "The film's conduction edge less the substrate's.", "work_of_separation_J_per_m2": "The energy to part the interface into two relaxed slabs, with the film still strained.", "shortest_distance_across_A": "The shortest distance between an atom of the substrate and one of the film.", "interface_dipole_eV": "How far joining raises the film's levels against the substrate's, from where a common vacuum level puts them."}, "search": ["the learned potential PET-MAD, with D3's dispersion, relaxed 32 placings, and has a work of separation of 0.34 J/m² for this one", "SnSe ends, before relaxing and in one cell of its face, in Sn, Se at 0.3 Å, Se at 2.7 Å", "Cu₂ZnSiS₄ ends, before relaxing and in one cell of its face, in ZnS, CuS at 0.4 Å, CuS at 1.1 Å, SiS at 1.6 Å"], "other_endings": [], "bonding": "shortest distance across 2.64 Å (Zn–Se, the film's atom first); contacts within 1.17 times their covalent radii and 0.7 Å of both atoms' shortest: Zn–Se 1.8 per nm² at 2.64–2.66 Å, Cu–Sn 0.9 per nm² at 2.73 Å", "structure": {"cell_A": [[0.0, 9.216, 0.0], [-12.337, 0.0, 0.0], [0.0, 0.0, 56.0]], "symbols": "Sn Se Se Sn Sn Se Se Sn Sn Se Se Sn Sn Se Se Sn Sn Se Se Sn Sn Se Se Sn Sn Se Se Sn Sn Se Se Sn Sn Se Se Sn Sn Se Se Sn Sn Se Se Sn Sn Se Se Sn Sn Se Se Sn Sn Se Se Sn Sn Se Se Sn Sn Se Se Sn Sn Se Se Sn Sn Se Se Sn Sn Se Se Sn Sn Se Se Sn Sn Se Se Sn Sn Se Se Sn Sn Se Se Sn Sn Se Se Sn Zn S Cu S Cu S Si S S Si S Cu S Cu S Zn Zn S Cu S Cu S Si S S Si S Cu S Cu S Zn Zn S Cu S Cu S Si S S Si S Cu S Cu S Zn Zn S Cu S Cu S Si S S Si S Cu S Cu S Zn Zn S Cu S Cu S Si S S Si S Cu S Cu S Zn Zn S Cu S Cu S Si S S Si S Cu S Cu S Zn Zn S Cu S Cu S Si S S Si S Cu S Cu S Zn Zn S Cu S Cu S Si S S Si S Cu S Cu S Zn", "substrate_atoms": 96, "positions_from_the_learned_potential_A": [[-5.16, 4.13, 7.25], [-7.21, 2.27, 7.55], [-5.16, 4.58, 9.95], [-7.21, 1.81, 10.25], [-5.14, 2.87, 13.01], [-7.2, 0.09, 13.35], [-5.14, 2.39, 15.74], [-7.2, 0.56, 16.07], [-5.14, 4.04, 18.76], [-7.2, 2.22, 19.09], [-5.14, 4.52, 21.48], [-7.2, 1.74, 21.82], [-5.15, 2.83, 24.51], [-7.2, 0.07, 24.81], [-5.13, 2.38, 27.24], [-7.13, 0.51, 27.51], [-5.16, 8.73, 7.25], [-7.21, 6.88, 7.55], [-5.16, 9.18, 9.95], [-7.21, 6.42, 10.25], [-5.14, 7.48, 13.01], [-7.2, 4.7, 13.35], [-5.14, 7.0, 15.74], [-7.2, 5.17, 16.07], [-5.14, 8.65, 18.76], [-7.2, 6.82, 19.09], [-5.14, 9.13, 21.48], [-7.2, 6.35, 21.82], [-5.14, 7.43, 24.35], [-7.24, 4.64, 24.85], [-5.13, 6.95, 26.98], [-7.04, 4.99, 27.57], [-1.04, 4.13, 7.25], [-3.1, 2.27, 7.55], [-1.05, 4.58, 9.95], [-3.1, 1.81, 10.25], [-1.03, 2.87, 13.01], [-3.08, 0.09, 13.35], [-1.03, 2.39, 15.74], [-3.08, 0.56, 16.07], [-1.03, 4.04, 18.76], [-3.08, 2.22, 19.09], [-1.03, 4.52, 21.48], [-3.08, 1.74, 21.82], [-0.95, 2.85, 24.64], [-3.08, 0.08, 24.69], [-1.06, 2.39, 27.37], [-3.13, 0.47, 27.4], [-1.04, 8.73, 7.25], [-3.1, 6.88, 7.55], [-1.05, 9.18, 9.95], [-3.1, 6.42, 10.25], [-1.03, 7.48, 13.01], [-3.08, 4.7, 13.35], [-1.03, 7.0, 15.74], [-3.08, 5.17, 16.07], [-1.03, 8.65, 18.76], [-3.08, 6.82, 19.09], [-1.03, 9.13, 21.48], [-3.08, 6.35, 21.82], [-1.03, 7.46, 24.61], [-3.05, 4.63, 24.84], [-1.19, 6.92, 27.42], [-3.23, 5.02, 27.54], [-9.27, 4.13, 7.25], [-11.32, 2.27, 7.55], [-9.27, 4.58, 9.95], [-11.33, 1.81, 10.25], [-9.25, 2.87, 13.01], [-11.31, 0.09, 13.35], [-9.25, 2.39, 15.74], [-11.31, 0.56, 16.07], [-9.25, 4.04, 18.76], [-11.31, 2.22, 19.09], [-9.25, 4.52, 21.48], [-11.31, 1.74, 21.82], [-9.32, 2.84, 24.65], [-11.31, 0.01, 25.17], [-9.23, 2.39, 27.4], [-11.32, 0.69, 27.84], [-9.27, 8.73, 7.25], [-11.32, 6.88, 7.55], [-9.27, 9.18, 9.95], [-11.33, 6.42, 10.25], [-9.25, 7.48, 13.01], [-11.31, 4.7, 13.35], [-9.25, 7.0, 15.74], [-11.31, 5.17, 16.07], [-9.25, 8.65, 18.76], [-11.31, 6.82, 19.09], [-9.25, 9.13, 21.48], [-11.31, 6.35, 21.82], [-9.23, 7.44, 24.76], [-11.31, 4.74, 24.98], [-9.12, 6.89, 27.62], [-11.35, 5.08, 27.83], [-4.67, 5.29, 48.1], [-8.71, 5.65, 48.75], [-7.79, 3.87, 47.79], [-5.69, 3.27, 48.17], [-10.71, 8.75, 46.93], [-8.67, 8.9, 47.66], [-8.05, 6.96, 47.19], [-5.87, 6.99, 47.22], [-9.01, 2.83, 46.25], [-4.98, 2.86, 46.2], [-5.76, 0.94, 45.75], [-8.04, 0.8, 45.8], [-8.76, 6.37, 45.21], [-11.03, 6.32, 45.25], [-5.67, 4.23, 44.71], [-8.02, 4.22, 44.69], [-4.92, 0.35, 43.69], [-8.78, 0.39, 43.7], [-7.96, 7.54, 43.39], [-5.7, 7.43, 43.32], [-11.04, 3.6, 42.68], [-8.77, 3.61, 42.55], [-8.03, 1.65, 42.17], [-5.9, 1.65, 42.1], [-8.98, 6.88, 41.46], [-4.95, 6.89, 41.38], [-5.69, 4.92, 41.01], [-7.95, 4.94, 40.88], [-8.78, 1.11, 40.24], [-11.05, 0.99, 40.16], [-5.7, 8.13, 39.83], [-8.05, 8.17, 39.8], [-4.96, 4.37, 38.86], [-8.79, 4.41, 38.82], [-7.96, 2.33, 38.49], [-5.7, 2.21, 38.42], [-11.04, 7.6, 37.77], [-8.77, 7.62, 37.65], [-8.03, 5.66, 37.27], [-5.9, 5.66, 37.19], [-8.98, 1.67, 36.56], [-4.95, 1.67, 36.48], [-5.69, 8.93, 36.1], [-7.95, 8.95, 35.97], [-8.78, 5.16, 35.32], [-11.02, 5.01, 35.28], [-5.69, 2.95, 34.95], [-8.0, 3.0, 34.98], [-4.93, 8.36, 33.95], [-8.77, 8.37, 33.92], [-7.92, 6.28, 33.47], [-5.65, 6.21, 33.49], [-11.08, 2.5, 32.86], [-8.81, 2.45, 32.89], [-8.06, 0.51, 32.44], [-5.92, 0.54, 32.39], [-8.95, 5.69, 31.5], [-5.01, 5.65, 31.5], [-5.58, 3.7, 31.0], [-7.66, 3.9, 31.65], [-8.76, 0.21, 30.45], [-10.94, 8.99, 30.46], [-5.8, 6.98, 30.05], [-8.15, 7.25, 29.99], [-10.84, 5.29, 48.1], [-2.54, 5.65, 48.75], [-1.62, 3.87, 47.79], [-11.85, 3.27, 48.17], [-4.54, 8.75, 46.93], [-2.5, 8.9, 47.66], [-1.88, 6.96, 47.19], [-12.04, 6.99, 47.22], [-2.84, 2.83, 46.25], [-11.15, 2.86, 46.2], [-11.93, 0.94, 45.75], [-1.87, 0.8, 45.8], [-2.59, 6.37, 45.21], [-4.87, 6.32, 45.25], [-11.84, 4.23, 44.71], [-1.85, 4.22, 44.69], [-11.09, 0.35, 43.69], [-2.61, 0.39, 43.7], [-1.79, 7.54, 43.39], [-11.87, 7.43, 43.32], [-4.87, 3.6, 42.68], [-2.6, 3.61, 42.55], [-1.87, 1.65, 42.17], [-12.06, 1.65, 42.1], [-2.81, 6.88, 41.46], [-11.12, 6.89, 41.38], [-11.85, 4.92, 41.01], [-1.78, 4.94, 40.88], [-2.62, 1.11, 40.24], [-4.88, 0.99, 40.16], [-11.87, 8.13, 39.83], [-1.88, 8.17, 39.8], [-11.13, 4.37, 38.86], [-2.62, 4.41, 38.82], [-1.79, 2.33, 38.49], [-11.87, 2.21, 38.42], [-4.87, 7.6, 37.77], [-2.6, 7.62, 37.65], [-1.87, 5.66, 37.27], [-12.06, 5.66, 37.19], [-2.81, 1.67, 36.56], [-11.12, 1.67, 36.48], [-11.85, 8.93, 36.1], [-1.78, 8.95, 35.97], [-2.6, 5.16, 35.31], [-4.84, 5.03, 35.27], [-11.86, 2.94, 34.94], [-1.85, 3.0, 34.97], [-11.11, 8.38, 33.94], [-2.58, 8.37, 33.92], [-1.8, 6.26, 33.36], [-11.86, 6.21, 33.54], [-4.93, 2.55, 32.85], [-2.65, 2.45, 32.87], [-1.88, 0.51, 32.42], [-12.07, 0.51, 32.31], [-2.82, 5.75, 31.35], [-11.11, 5.6, 31.63], [-11.78, 3.7, 31.07], [-1.55, 3.97, 31.67], [-2.62, 0.13, 30.45], [-4.73, 8.79, 30.76], [-11.76, 6.94, 30.12], [-1.71, 7.28, 29.97]], "relaxed_positions_A": [[-5.16, 4.13, 7.25], [-7.21, 2.27, 7.55], [-5.16, 4.58, 9.95], [-7.21, 1.81, 10.25], [-5.14, 2.87, 13.01], [-7.2, 0.09, 13.35], [-5.14, 2.39, 15.74], [-7.2, 0.56, 16.07], [-5.14, 4.04, 18.76], [-7.2, 2.22, 19.09], [-5.14, 4.52, 21.48], [-7.2, 1.74, 21.82], [-5.16, 2.83, 24.5], [-7.22, 0.07, 24.8], [-5.14, 2.37, 27.2], [-7.14, 0.49, 27.5], [-5.16, 8.73, 7.25], [-7.21, 6.88, 7.55], [-5.16, 9.18, 9.95], [-7.21, 6.42, 10.25], [-5.14, 7.48, 13.01], [-7.2, 4.7, 13.35], [-5.14, 7.0, 15.74], [-7.2, 5.17, 16.07], [-5.14, 8.65, 18.76], [-7.2, 6.82, 19.09], [-5.14, 9.13, 21.48], [-7.2, 6.35, 21.82], [-5.15, 7.45, 24.31], [-7.24, 4.64, 24.84], [-5.13, 6.96, 26.94], [-7.02, 5.01, 27.55], [-1.04, 4.13, 7.25], [-3.1, 2.27, 7.55], [-1.05, 4.58, 9.95], [-3.1, 1.81, 10.25], [-1.03, 2.87, 13.01], [-3.08, 0.09, 13.35], [-1.03, 2.39, 15.74], [-3.08, 0.56, 16.07], [-1.03, 4.04, 18.76], [-3.08, 2.22, 19.09], [-1.03, 4.52, 21.48], [-3.08, 1.74, 21.82], [-0.95, 2.86, 24.63], [-3.07, 0.08, 24.68], [-1.08, 2.4, 27.36], [-3.14, 0.46, 27.38], [-1.04, 8.73, 7.25], [-3.1, 6.88, 7.55], [-1.05, 9.18, 9.95], [-3.1, 6.42, 10.25], [-1.03, 7.48, 13.01], [-3.08, 4.7, 13.35], [-1.03, 7.0, 15.74], [-3.08, 5.17, 16.07], [-1.03, 8.65, 18.76], [-3.08, 6.82, 19.09], [-1.03, 9.13, 21.48], [-3.08, 6.35, 21.82], [-1.03, 7.45, 24.62], [-3.06, 4.62, 24.84], [-1.21, 6.91, 27.4], [-3.25, 5.02, 27.54], [-9.27, 4.13, 7.25], [-11.32, 2.27, 7.55], [-9.27, 4.58, 9.95], [-11.33, 1.81, 10.25], [-9.25, 2.87, 13.01], [-11.31, 0.09, 13.35], [-9.25, 2.39, 15.74], [-11.31, 0.56, 16.07], [-9.25, 4.04, 18.76], [-11.31, 2.22, 19.09], [-9.25, 4.52, 21.48], [-11.31, 1.74, 21.82], [-9.33, 2.85, 24.64], [-11.3, -0.01, 25.2], [-9.22, 2.39, 27.37], [-11.33, 0.71, 27.85], [-9.27, 8.73, 7.25], [-11.32, 6.88, 7.55], [-9.27, 9.18, 9.95], [-11.33, 6.42, 10.25], [-9.25, 7.48, 13.01], [-11.31, 4.7, 13.35], [-9.25, 7.0, 15.74], [-11.31, 5.17, 16.07], [-9.25, 8.65, 18.76], [-11.31, 6.82, 19.09], [-9.25, 9.13, 21.48], [-11.31, 6.35, 21.82], [-9.24, 7.41, 24.78], [-11.31, 4.75, 24.98], [-9.12, 6.89, 27.6], [-11.36, 5.1, 27.82], [-4.67, 5.29, 48.1], [-8.71, 5.65, 48.75], [-7.79, 3.87, 47.79], [-5.69, 3.28, 48.17], [-10.71, 8.75, 46.93], [-8.67, 8.9, 47.66], [-8.05, 6.96, 47.19], [-5.87, 6.99, 47.22], [-9.01, 2.83, 46.25], [-4.98, 2.86, 46.2], [-5.76, 0.94, 45.75], [-8.04, 0.8, 45.8], [-8.76, 6.37, 45.21], [-11.03, 6.32, 45.25], [-5.67, 4.23, 44.71], [-8.02, 4.22, 44.69], [-4.92, 0.35, 43.69], [-8.78, 0.39, 43.71], [-7.96, 7.54, 43.39], [-5.7, 7.43, 43.32], [-11.04, 3.6, 42.68], [-8.77, 3.62, 42.55], [-8.03, 1.65, 42.18], [-5.9, 1.65, 42.1], [-8.98, 6.88, 41.46], [-4.95, 6.89, 41.38], [-5.69, 4.92, 41.01], [-7.95, 4.94, 40.88], [-8.78, 1.11, 40.24], [-11.05, 0.99, 40.17], [-5.7, 8.13, 39.83], [-8.04, 8.17, 39.8], [-4.96, 4.37, 38.86], [-8.79, 4.41, 38.83], [-7.96, 2.33, 38.49], [-5.7, 2.21, 38.42], [-11.04, 7.6, 37.77], [-8.77, 7.62, 37.65], [-8.03, 5.66, 37.27], [-5.9, 5.66, 37.19], [-8.98, 1.67, 36.56], [-4.95, 1.67, 36.48], [-5.69, 8.93, 36.1], [-7.95, 8.95, 35.97], [-8.77, 5.15, 35.32], [-11.02, 5.02, 35.28], [-5.68, 2.95, 34.95], [-7.99, 3.0, 34.99], [-4.92, 8.37, 33.96], [-8.76, 8.36, 33.91], [-7.91, 6.26, 33.45], [-5.65, 6.22, 33.49], [-11.07, 2.46, 32.86], [-8.8, 2.44, 32.89], [-8.05, 0.51, 32.44], [-5.91, 0.53, 32.38], [-8.95, 5.68, 31.48], [-5.02, 5.65, 31.49], [-5.58, 3.69, 31.01], [-7.67, 3.9, 31.67], [-8.76, 0.2, 30.45], [-10.96, 9.03, 30.39], [-5.8, 6.98, 30.02], [-8.14, 7.26, 30.02], [-10.84, 5.29, 48.1], [-2.54, 5.65, 48.75], [-1.62, 3.87, 47.79], [-11.85, 3.28, 48.17], [-4.54, 8.75, 46.93], [-2.5, 8.9, 47.66], [-1.88, 6.96, 47.19], [-12.04, 6.99, 47.22], [-2.84, 2.83, 46.25], [-11.15, 2.86, 46.2], [-11.93, 0.94, 45.75], [-1.87, 0.8, 45.8], [-2.59, 6.37, 45.21], [-4.87, 6.32, 45.25], [-11.84, 4.23, 44.71], [-1.85, 4.22, 44.69], [-11.09, 0.35, 43.69], [-2.61, 0.39, 43.71], [-1.79, 7.54, 43.39], [-11.87, 7.43, 43.32], [-4.87, 3.6, 42.68], [-2.6, 3.62, 42.55], [-1.86, 1.65, 42.18], [-12.06, 1.65, 42.1], [-2.81, 6.88, 41.46], [-11.12, 6.89, 41.38], [-11.85, 4.92, 41.01], [-1.78, 4.94, 40.88], [-2.62, 1.11, 40.24], [-4.88, 0.99, 40.17], [-11.87, 8.13, 39.83], [-1.88, 8.17, 39.8], [-11.13, 4.37, 38.86], [-2.62, 4.41, 38.83], [-1.79, 2.33, 38.49], [-11.87, 2.21, 38.42], [-4.87, 7.6, 37.77], [-2.6, 7.62, 37.65], [-1.86, 5.66, 37.27], [-12.06, 5.66, 37.19], [-2.81, 1.67, 36.56], [-11.12, 1.67, 36.48], [-11.85, 8.93, 36.1], [-1.78, 8.95, 35.97], [-2.6, 5.16, 35.31], [-4.84, 5.04, 35.26], [-11.85, 2.94, 34.94], [-1.83, 3.0, 34.98], [-11.1, 8.39, 33.95], [-2.57, 8.37, 33.91], [-1.8, 6.26, 33.36], [-11.86, 6.22, 33.54], [-4.9, 2.53, 32.84], [-2.64, 2.45, 32.87], [-1.87, 0.51, 32.42], [-12.06, 0.49, 32.29], [-2.82, 5.75, 31.34], [-11.11, 5.59, 31.62], [-11.79, 3.69, 31.08], [-1.56, 3.97, 31.66], [-2.61, 0.13, 30.44], [-4.73, 8.79, 30.74], [-11.75, 6.95, 30.11], [-1.69, 7.28, 29.99]], "largest_force_eV_per_A": 0.031}, "run_times": ["structure search with the learned potential PET-MAD and D3 (224 atoms): 636 s on 16 vCPUs (AMD EPYC).", "r²SCAN+rVV10 potentials and edges of a bulk crystal in our DFT code, 2 runs (8 to 16 atoms): 18 to 27 s each on 16 vCPUs (AMD EPYC).", "HSE06 band edges of a bulk crystal in our DFT code, 2 runs (8 to 16 atoms): 15 s each on 16 vCPUs (AMD EPYC).", "r²SCAN+rVV10 relaxation of a slab in our DFT code, 3 runs (96 to 224 atoms): 86 to 473 s each on 16 vCPUs (AMD EPYC).", "r²SCAN+rVV10 single point of a slab in our DFT code, 3 runs (96 to 224 atoms): 40 to 976 s each on 16 vCPUs (AMD EPYC, Intel Xeon)."]}